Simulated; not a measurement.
{"series": "Thermal ALD on D0₂₃-ZrAl₃(110) with AlH3(N(CH3)3)", "what_changes": "the metal's precursor", "about": "These values are gathered from the members' own records, and the series may have further members that aren't given here. A pair of members is compared in the methods that have both. The methods disagree on it if two put it in opposite orders, each by more than any stated margin, and it's otherwise too close to tell if one is within that margin. Signs are counted likewise. A percentage is null where the mean size is within the margin. Agreement between methods doesn't show that they're right.", "quantities": [{"quantity": "the lowest temperature at which one dose of the precursor by itself leaves a C atom a nm² in broken ligands, in K", "methods_and_checks": ["Our own mean-field simulations of thermal ALD on one face of the film, every 25 °C from 50 to 650 °C, with rate constants from plane-wave DFT: rev-vdW-DF2's structures and vibrations, and each functional's single points. Doses are 10 Pa of the precursor for 2 s and 100 Pa of each co-reactant for 10 s. optB88-vdW is close kin to rev-vdW-DF2, and RPBE has no dispersion, which can give a molecule a false barrier to landing. The model has only the film's own surface and buries free carbon only where a quantity says so, so it can miss the decomposition that ends a real window. It assumes that by-products never return, so that an uphill cycle can run, that a dose of Si or B limits itself, and that just one layer of a compound film can react in a cycle, and mixes freely. It also assumes that H and a co-reactant's own species don't crowd the precursor's, though in DFT's layers they do. Many windows rest on that, so a note gives rev-vdW-DF2's value with shared crowding where it differs. Each cycle has its own list of steps, whose choice can change a carbon-bearing precursor's growth hundreds of times, and decide whether there is any. A full layer can jam, since a step's products need their whole size in it, which can give a false lack of growth. Growth can be very sensitive to those sizes: making one residue 7% smaller cut one cycle's a hundredfold, and giving fragments that differ only in H their own sizes, in place of one, moved some onsets by over 200 K, in several functionals alike. Growth counts as the film's where it's near its composition, the precursor doesn't go on depositing with its residues, and no one foreign solid stays favoured, with over one atom a nm² of its foreign elements on the face, through all the doses (in unlimited growth, the precursor's) of the last cycle, or of most of the last ones where they swing. One usually is after some dose, so a real film may be impure. Growth doesn't count as self-limited where a longer dose of the precursor, or of a co-reactant with Al or Zn, was found to raise the deposit steeply, to several layers. All four functionals put every checked deposition from a halide, a carbonyl or RuO4 too far uphill, by about half of its enthalpy's mean size, so a lack of growth, or etching, may be false even where they agree. This model missed our pass mark against published processes (70% of each outcome right, and temperatures within 50 K, better than guessing their median and 75% in order). So did an earlier version, whose cases guided its changes. It ran at its own doses, on flat faces, and is fitted to no case, but wasn't built blind to any. Growth counted, self-limited or not, at any temperature that the paper tried, unless one foreign solid stayed favoured. The figures are rev-vdW-DF2's. Its new cases are too few for a pass. Of 6 processes that grew the metal, it grew it in 3, but all of those are just old cases with one more dose. In 6 that grew an oxide or a nitride, it grew no metal, but nothing else either. For 7 precursors, its temperatures of decomposition were a mean 219 K from the published ones (42% of the absolute temperature; +162 K with its sign), or 120 K (23%; +40 K) if their carbon can become graphite, against 85 K for guessing their median. Many of the published ones are only upper bounds, and one is disputed. On the old cases, which are no test of the changes, it grew the metal in 19 of the 24 that did (RPBE in 4, and rev-vdW-DF2 in 2 if every adsorbate crowds every other), and wrongly in 3 of the 11 that didn't. It was off by 78 K (16%; +58 K) in 18 lowest reported temperatures of growth, against 47 K for guessing, and by 267 K (50%; +255 K) in 8 of decomposition, or 126 K (24%; +37 K) with graphite, against 86 K. Temperatures outside 50 to 650 °C count as those ends, and without graphite 9 of the 15 precursors didn't decompose below 650 °C. Most of the processes that grew the metal burn the ligands of Ru, Rh or Ir, and none confirms the model's growth from a chloride, or of a silicide or an aluminide. The model also missed our pass mark on published processes for Co, Cu, Ni, Pt, W and four nitrides, with no silicide or aluminide among them. They were listed beforehand, but the model was then changed after runs on closely related cycles, and a few weren't calculated. In rev-vdW-DF2 it grew the metal in 13 of 15 that did (7 if every adsorbate crowds every other, and 4 in RPBE), though two of those were only a Cu precursor's own decomposition. The count stayed at 13 until more of nitrogen's steps were added, which made it 14, but that came after these results had been seen, so the gain is no test. It grew the metal in just 2 of 12 more that had been set aside as poorer tests. It grew a conducting nitride in 2 of 10 that did, and only from 450 °C. Of 28 that gave an oxide, another nitride or nothing, it wrongly grew the conductor in 11 (4 with that crowding), and nothing in 14. With O₂ or O₃ as the only co-reactant, all 12 processes of Co, Cu, Ni and W really gave oxides, but it gave the metal in 7. It was off by a mean 122 K (23% of the absolute temperature; +89 K with its sign) in 11 lowest reported temperatures of growth, most of all on the nitrides, against 79 K for guessing their median. In 11 temperatures of decomposition, many only bounds and none on Cu or Ni, it was off by 264 K (51%; +264 K), or 135 K (26%; +84 K) with graphite, against 66 K. Those figures count as 650 °C the 2 that didn't grow below that, and the 7 that didn't decompose (1 with graphite)."], "members": [{"member": "Zr(CH3)2Cp2", "note": "None up to 923 K in RPBE. With shared crowding, 398 K. The precursor's carbon has no sink in the model's main runs, so any that stays shuts the face, and limits the growth by assumption. A lack of deposition by the precursor alone, or a window's upper end, is therefore no sign that it's stable. In the other limit, if its carbon can also become graphite with no barrier, which may be too easy, the precursor alone first goes on depositing at 500 °C in rev-vdW-DF2. Only bare C atoms and chains become graphite, so any other fragments can jam the face, and delay that by over 100 K.", "rev-vdW-DF2": 373.0, "r²SCAN+rVV10": 398.0, "optB88-vdW": 423.0}, {"member": "Zr(CH3O)(MeCp)2(CH3)", "note": "None up to 923 K in RPBE. With shared crowding, 423 K. The precursor's carbon has no sink in the model's main runs, so any that stays shuts the face, and limits the growth by assumption. A lack of deposition by the precursor alone, or a window's upper end, is therefore no sign that it's stable. In the other limit, if its carbon can also become graphite with no barrier, which may be too easy, the precursor alone still stops up to 650 °C in rev-vdW-DF2. Other residues, or fragments that don't reach bare C, can still shut the face, so that is no sign of stability either.", "rev-vdW-DF2": 398.0, "r²SCAN+rVV10": 398.0, "optB88-vdW": 423.0}, {"member": "Zr(N(CH3)2)3Cp", "note": "None up to 923 K in RPBE. With shared crowding, 548 K. The precursor's carbon has no sink in the model's main runs, so any that stays shuts the face, and limits the growth by assumption. A lack of deposition by the precursor alone, or a window's upper end, is therefore no sign that it's stable. In the other limit, if its carbon can also become graphite with no barrier, which may be too easy, the precursor alone first goes on depositing at 500 °C in rev-vdW-DF2. Only bare C atoms and chains become graphite, so any other fragments can jam the face, and delay that by over 100 K. In rev-vdW-DF2 the equations couldn't be integrated at some temperatures up to 400 °C, which count as giving no growth.", "rev-vdW-DF2": 523.0, "r²SCAN+rVV10": 548.0, "optB88-vdW": 498.0}, {"member": "Zr(N(CH3)2)4", "note": "None up to 923 K in RPBE. With shared crowding, 373 K. Any metal from the precursor by itself grows at this compound face's rates, though it would soon cover the face, so such growth may be false. The precursor's carbon has no sink in the model's main runs, so any that stays shuts the face, and limits the growth by assumption. A lack of deposition by the precursor alone, or a window's upper end, is therefore no sign that it's stable. In the other limit, if its carbon can also become graphite with no barrier, which may be too easy, the precursor alone first goes on depositing at 225 °C in rev-vdW-DF2. Only bare C atoms and chains become graphite, so any other fragments can jam the face, and delay that by over 100 K. In rev-vdW-DF2 the equations couldn't be integrated at some temperatures up to 400 °C, which count as giving no growth. Near or below the simulated amounts of N*, DFT's layers rebuild the face or react, so their saturation is unsure, and a real face may go on reacting.", "rev-vdW-DF2": 348.0, "r²SCAN+rVV10": 423.0, "optB88-vdW": 348.0}, {"member": "ZrCp2Cl2", "note": "None up to 923 K in RPBE. With shared crowding, 398 K. The precursor's carbon has no sink in the model's main runs, so any that stays shuts the face, and limits the growth by assumption. A lack of deposition by the precursor alone, or a window's upper end, is therefore no sign that it's stable. In the other limit, if its carbon can also become graphite with no barrier, which may be too easy, the precursor alone first goes on depositing at 375 °C in rev-vdW-DF2. Only bare C atoms and chains become graphite, so any other fragments can jam the face, and delay that by over 100 K.", "rev-vdW-DF2": 373.0, "r²SCAN+rVV10": 398.0, "optB88-vdW": 423.0}, {"member": "ZrCpCl3", "note": "None up to 923 K in RPBE. With shared crowding, 373 K. The precursor's carbon has no sink in the model's main runs, so any that stays shuts the face, and limits the growth by assumption. A lack of deposition by the precursor alone, or a window's upper end, is therefore no sign that it's stable. In the other limit, if its carbon can also become graphite with no barrier, which may be too easy, the precursor alone first goes on depositing at 450 °C in rev-vdW-DF2. Only bare C atoms and chains become graphite, so any other fragments can jam the face, and delay that by over 100 K.", "rev-vdW-DF2": 473.0, "r²SCAN+rVV10": 498.0, "optB88-vdW": 473.0}], "agreement": {"margin": 25.0, "all methods": {"on_each_member's_sign": {"agree": 6, "disagree": 0}, "on_each_pair's_order": {"agree": 8, "disagree": 0, "too_close_to_tell": 7}}, "r²SCAN+rVV10 against rev-vdW-DF2": {"on_each_member's_sign": {"agree": 6, "disagree": 0}, "on_each_pair's_order": {"agree": 9, "disagree": 0, "too_close_to_tell": 6}, "mean_difference": 29.2, "mean_absolute_difference_as_percent_of_the_mean_size": 7.0, "mean_absolute_difference_in_changes_between_members_as_percent_of_their_mean_size": 31.2}, "optB88-vdW against rev-vdW-DF2": {"on_each_member's_sign": {"agree": 6, "disagree": 0}, "on_each_pair's_order": {"agree": 9, "disagree": 0, "too_close_to_tell": 6}, "mean_difference": 16.7, "mean_absolute_difference_as_percent_of_the_mean_size": 6.0, "mean_absolute_difference_in_changes_between_members_as_percent_of_their_mean_size": 45.8}}}, {"quantity": "the lowest temperature at which the precursor by itself goes on depositing if its carbon can also become graphite with no barrier, in K", "methods_and_checks": ["Our own mean-field simulations of thermal ALD on one face of the film, every 25 °C from 50 to 650 °C, with rate constants from plane-wave DFT: rev-vdW-DF2's structures and vibrations, and each functional's single points. Doses are 10 Pa of the precursor for 2 s and 100 Pa of each co-reactant for 10 s. optB88-vdW is close kin to rev-vdW-DF2, and RPBE has no dispersion, which can give a molecule a false barrier to landing. The model has only the film's own surface and buries free carbon only where a quantity says so, so it can miss the decomposition that ends a real window. It assumes that by-products never return, so that an uphill cycle can run, that a dose of Si or B limits itself, and that just one layer of a compound film can react in a cycle, and mixes freely. It also assumes that H and a co-reactant's own species don't crowd the precursor's, though in DFT's layers they do. Many windows rest on that, so a note gives rev-vdW-DF2's value with shared crowding where it differs. Each cycle has its own list of steps, whose choice can change a carbon-bearing precursor's growth hundreds of times, and decide whether there is any. A full layer can jam, since a step's products need their whole size in it, which can give a false lack of growth. Growth can be very sensitive to those sizes: making one residue 7% smaller cut one cycle's a hundredfold, and giving fragments that differ only in H their own sizes, in place of one, moved some onsets by over 200 K, in several functionals alike. Growth counts as the film's where it's near its composition, the precursor doesn't go on depositing with its residues, and no one foreign solid stays favoured, with over one atom a nm² of its foreign elements on the face, through all the doses (in unlimited growth, the precursor's) of the last cycle, or of most of the last ones where they swing. One usually is after some dose, so a real film may be impure. Growth doesn't count as self-limited where a longer dose of the precursor, or of a co-reactant with Al or Zn, was found to raise the deposit steeply, to several layers. All four functionals put every checked deposition from a halide, a carbonyl or RuO4 too far uphill, by about half of its enthalpy's mean size, so a lack of growth, or etching, may be false even where they agree. This model missed our pass mark against published processes (70% of each outcome right, and temperatures within 50 K, better than guessing their median and 75% in order). So did an earlier version, whose cases guided its changes. It ran at its own doses, on flat faces, and is fitted to no case, but wasn't built blind to any. Growth counted, self-limited or not, at any temperature that the paper tried, unless one foreign solid stayed favoured. The figures are rev-vdW-DF2's. Its new cases are too few for a pass. Of 6 processes that grew the metal, it grew it in 3, but all of those are just old cases with one more dose. In 6 that grew an oxide or a nitride, it grew no metal, but nothing else either. For 7 precursors, its temperatures of decomposition were a mean 219 K from the published ones (42% of the absolute temperature; +162 K with its sign), or 120 K (23%; +40 K) if their carbon can become graphite, against 85 K for guessing their median. Many of the published ones are only upper bounds, and one is disputed. On the old cases, which are no test of the changes, it grew the metal in 19 of the 24 that did (RPBE in 4, and rev-vdW-DF2 in 2 if every adsorbate crowds every other), and wrongly in 3 of the 11 that didn't. It was off by 78 K (16%; +58 K) in 18 lowest reported temperatures of growth, against 47 K for guessing, and by 267 K (50%; +255 K) in 8 of decomposition, or 126 K (24%; +37 K) with graphite, against 86 K. Temperatures outside 50 to 650 °C count as those ends, and without graphite 9 of the 15 precursors didn't decompose below 650 °C. Most of the processes that grew the metal burn the ligands of Ru, Rh or Ir, and none confirms the model's growth from a chloride, or of a silicide or an aluminide. The model also missed our pass mark on published processes for Co, Cu, Ni, Pt, W and four nitrides, with no silicide or aluminide among them. They were listed beforehand, but the model was then changed after runs on closely related cycles, and a few weren't calculated. In rev-vdW-DF2 it grew the metal in 13 of 15 that did (7 if every adsorbate crowds every other, and 4 in RPBE), though two of those were only a Cu precursor's own decomposition. The count stayed at 13 until more of nitrogen's steps were added, which made it 14, but that came after these results had been seen, so the gain is no test. It grew the metal in just 2 of 12 more that had been set aside as poorer tests. It grew a conducting nitride in 2 of 10 that did, and only from 450 °C. Of 28 that gave an oxide, another nitride or nothing, it wrongly grew the conductor in 11 (4 with that crowding), and nothing in 14. With O₂ or O₃ as the only co-reactant, all 12 processes of Co, Cu, Ni and W really gave oxides, but it gave the metal in 7. It was off by a mean 122 K (23% of the absolute temperature; +89 K with its sign) in 11 lowest reported temperatures of growth, most of all on the nitrides, against 79 K for guessing their median. In 11 temperatures of decomposition, many only bounds and none on Cu or Ni, it was off by 264 K (51%; +264 K), or 135 K (26%; +84 K) with graphite, against 66 K. Those figures count as 650 °C the 2 that didn't grow below that, and the 7 that didn't decompose (1 with graphite)."], "members": [{"member": "Zr(CH3)2Cp2", "note": "No temperature can be given in RPBE. The precursor's carbon has no sink in the model's main runs, so any that stays shuts the face, and limits the growth by assumption. A lack of deposition by the precursor alone, or a window's upper end, is therefore no sign that it's stable. In the other limit, if its carbon can also become graphite with no barrier, which may be too easy, the precursor alone first goes on depositing at 500 °C in rev-vdW-DF2. Only bare C atoms and chains become graphite, so any other fragments can jam the face, and delay that by over 100 K.", "rev-vdW-DF2": 773.0, "r²SCAN+rVV10": 823.0, "optB88-vdW": 748.0}, {"member": "Zr(CH3O)(MeCp)2(CH3)", "note": "No temperature can be given in rev-vdW-DF2, r²SCAN+rVV10, optB88-vdW and RPBE. The precursor's carbon has no sink in the model's main runs, so any that stays shuts the face, and limits the growth by assumption. A lack of deposition by the precursor alone, or a window's upper end, is therefore no sign that it's stable. In the other limit, if its carbon can also become graphite with no barrier, which may be too easy, the precursor alone still stops up to 650 °C in rev-vdW-DF2. Other residues, or fragments that don't reach bare C, can still shut the face, so that is no sign of stability either."}, {"member": "Zr(N(CH3)2)3Cp", "note": "No temperature can be given in RPBE. In rev-vdW-DF2 and r²SCAN+rVV10 it may lie at a temperature above 673 K whose equations couldn't be integrated. The precursor's carbon has no sink in the model's main runs, so any that stays shuts the face, and limits the growth by assumption. A lack of deposition by the precursor alone, or a window's upper end, is therefore no sign that it's stable. In the other limit, if its carbon can also become graphite with no barrier, which may be too easy, the precursor alone first goes on depositing at 500 °C in rev-vdW-DF2. Only bare C atoms and chains become graphite, so any other fragments can jam the face, and delay that by over 100 K. In rev-vdW-DF2 the equations couldn't be integrated at some temperatures up to 400 °C, which count as giving no growth.", "rev-vdW-DF2": 773.0, "r²SCAN+rVV10": 873.0, "optB88-vdW": 748.0}, {"member": "Zr(N(CH3)2)4", "note": "No temperature can be given in RPBE. Any metal from the precursor by itself grows at this compound face's rates, though it would soon cover the face, so such growth may be false. The precursor's carbon has no sink in the model's main runs, so any that stays shuts the face, and limits the growth by assumption. A lack of deposition by the precursor alone, or a window's upper end, is therefore no sign that it's stable. In the other limit, if its carbon can also become graphite with no barrier, which may be too easy, the precursor alone first goes on depositing at 225 °C in rev-vdW-DF2. Only bare C atoms and chains become graphite, so any other fragments can jam the face, and delay that by over 100 K. In rev-vdW-DF2 the equations couldn't be integrated at some temperatures up to 400 °C, which count as giving no growth. Near or below the simulated amounts of N*, DFT's layers rebuild the face or react, so their saturation is unsure, and a real face may go on reacting.", "rev-vdW-DF2": 498.0, "r²SCAN+rVV10": 573.0, "optB88-vdW": 498.0}, {"member": "ZrCp2Cl2", "note": "No temperature can be given in RPBE. The precursor's carbon has no sink in the model's main runs, so any that stays shuts the face, and limits the growth by assumption. A lack of deposition by the precursor alone, or a window's upper end, is therefore no sign that it's stable. In the other limit, if its carbon can also become graphite with no barrier, which may be too easy, the precursor alone first goes on depositing at 375 °C in rev-vdW-DF2. Only bare C atoms and chains become graphite, so any other fragments can jam the face, and delay that by over 100 K.", "rev-vdW-DF2": 648.0, "r²SCAN+rVV10": 698.0, "optB88-vdW": 723.0}, {"member": "ZrCpCl3", "note": "No temperature can be given in RPBE. The precursor's carbon has no sink in the model's main runs, so any that stays shuts the face, and limits the growth by assumption. A lack of deposition by the precursor alone, or a window's upper end, is therefore no sign that it's stable. In the other limit, if its carbon can also become graphite with no barrier, which may be too easy, the precursor alone first goes on depositing at 450 °C in rev-vdW-DF2. Only bare C atoms and chains become graphite, so any other fragments can jam the face, and delay that by over 100 K.", "rev-vdW-DF2": 723.0, "r²SCAN+rVV10": 748.0, "optB88-vdW": 723.0}], "agreement": {"margin": 25.0, "all methods": {"on_each_member's_sign": {"agree": 5, "disagree": 0}, "on_each_pair's_order": {"agree": 4, "disagree": 0, "too_close_to_tell": 6}}, "r²SCAN+rVV10 against rev-vdW-DF2": {"on_each_member's_sign": {"agree": 5, "disagree": 0}, "on_each_pair's_order": {"agree": 9, "disagree": 0, "too_close_to_tell": 1}, "mean_difference": 60.0, "mean_absolute_difference_as_percent_of_the_mean_size": 8.8, "mean_absolute_difference_in_changes_between_members_as_percent_of_their_mean_size": 25.9}, "optB88-vdW against rev-vdW-DF2": {"on_each_member's_sign": {"agree": 5, "disagree": 0}, "on_each_pair's_order": {"agree": 4, "disagree": 0, "too_close_to_tell": 6}, "mean_difference": 5.0, "mean_absolute_difference_as_percent_of_the_mean_size": 3.7, "mean_absolute_difference_in_changes_between_members_as_percent_of_their_mean_size": 33.3}}}, {"quantity": "the width of the film's window of self-limited growth up to 400 °C, in K (25 for each temperature in it)", "methods_and_checks": ["Our own mean-field simulations of thermal ALD on one face of the film, every 25 °C from 50 to 650 °C, with rate constants from plane-wave DFT: rev-vdW-DF2's structures and vibrations, and each functional's single points. Doses are 10 Pa of the precursor for 2 s and 100 Pa of each co-reactant for 10 s. optB88-vdW is close kin to rev-vdW-DF2, and RPBE has no dispersion, which can give a molecule a false barrier to landing. The model has only the film's own surface and buries free carbon only where a quantity says so, so it can miss the decomposition that ends a real window. It assumes that by-products never return, so that an uphill cycle can run, that a dose of Si or B limits itself, and that just one layer of a compound film can react in a cycle, and mixes freely. It also assumes that H and a co-reactant's own species don't crowd the precursor's, though in DFT's layers they do. Many windows rest on that, so a note gives rev-vdW-DF2's value with shared crowding where it differs. Each cycle has its own list of steps, whose choice can change a carbon-bearing precursor's growth hundreds of times, and decide whether there is any. A full layer can jam, since a step's products need their whole size in it, which can give a false lack of growth. Growth can be very sensitive to those sizes: making one residue 7% smaller cut one cycle's a hundredfold, and giving fragments that differ only in H their own sizes, in place of one, moved some onsets by over 200 K, in several functionals alike. Growth counts as the film's where it's near its composition, the precursor doesn't go on depositing with its residues, and no one foreign solid stays favoured, with over one atom a nm² of its foreign elements on the face, through all the doses (in unlimited growth, the precursor's) of the last cycle, or of most of the last ones where they swing. One usually is after some dose, so a real film may be impure. Growth doesn't count as self-limited where a longer dose of the precursor, or of a co-reactant with Al or Zn, was found to raise the deposit steeply, to several layers. All four functionals put every checked deposition from a halide, a carbonyl or RuO4 too far uphill, by about half of its enthalpy's mean size, so a lack of growth, or etching, may be false even where they agree. This model missed our pass mark against published processes (70% of each outcome right, and temperatures within 50 K, better than guessing their median and 75% in order). So did an earlier version, whose cases guided its changes. It ran at its own doses, on flat faces, and is fitted to no case, but wasn't built blind to any. Growth counted, self-limited or not, at any temperature that the paper tried, unless one foreign solid stayed favoured. The figures are rev-vdW-DF2's. Its new cases are too few for a pass. Of 6 processes that grew the metal, it grew it in 3, but all of those are just old cases with one more dose. In 6 that grew an oxide or a nitride, it grew no metal, but nothing else either. For 7 precursors, its temperatures of decomposition were a mean 219 K from the published ones (42% of the absolute temperature; +162 K with its sign), or 120 K (23%; +40 K) if their carbon can become graphite, against 85 K for guessing their median. Many of the published ones are only upper bounds, and one is disputed. On the old cases, which are no test of the changes, it grew the metal in 19 of the 24 that did (RPBE in 4, and rev-vdW-DF2 in 2 if every adsorbate crowds every other), and wrongly in 3 of the 11 that didn't. It was off by 78 K (16%; +58 K) in 18 lowest reported temperatures of growth, against 47 K for guessing, and by 267 K (50%; +255 K) in 8 of decomposition, or 126 K (24%; +37 K) with graphite, against 86 K. Temperatures outside 50 to 650 °C count as those ends, and without graphite 9 of the 15 precursors didn't decompose below 650 °C. Most of the processes that grew the metal burn the ligands of Ru, Rh or Ir, and none confirms the model's growth from a chloride, or of a silicide or an aluminide. The model also missed our pass mark on published processes for Co, Cu, Ni, Pt, W and four nitrides, with no silicide or aluminide among them. They were listed beforehand, but the model was then changed after runs on closely related cycles, and a few weren't calculated. In rev-vdW-DF2 it grew the metal in 13 of 15 that did (7 if every adsorbate crowds every other, and 4 in RPBE), though two of those were only a Cu precursor's own decomposition. The count stayed at 13 until more of nitrogen's steps were added, which made it 14, but that came after these results had been seen, so the gain is no test. It grew the metal in just 2 of 12 more that had been set aside as poorer tests. It grew a conducting nitride in 2 of 10 that did, and only from 450 °C. Of 28 that gave an oxide, another nitride or nothing, it wrongly grew the conductor in 11 (4 with that crowding), and nothing in 14. With O₂ or O₃ as the only co-reactant, all 12 processes of Co, Cu, Ni and W really gave oxides, but it gave the metal in 7. It was off by a mean 122 K (23% of the absolute temperature; +89 K with its sign) in 11 lowest reported temperatures of growth, most of all on the nitrides, against 79 K for guessing their median. In 11 temperatures of decomposition, many only bounds and none on Cu or Ni, it was off by 264 K (51%; +264 K), or 135 K (26%; +84 K) with graphite, against 66 K. Those figures count as 650 °C the 2 that didn't grow below that, and the 7 that didn't decompose (1 with graphite)."], "members": [{"member": "Zr(CH3)2Cp2", "note": "The precursor's carbon has no sink in the model's main runs, so any that stays shuts the face, and limits the growth by assumption. A lack of deposition by the precursor alone, or a window's upper end, is therefore no sign that it's stable. In the other limit, if its carbon can also become graphite with no barrier, which may be too easy, the precursor alone first goes on depositing at 500 °C in rev-vdW-DF2. Only bare C atoms and chains become graphite, so any other fragments can jam the face, and delay that by over 100 K.", "rev-vdW-DF2": 0.0, "r²SCAN+rVV10": 0.0, "optB88-vdW": 0.0, "RPBE": 0.0}, {"member": "Zr(CH3O)(MeCp)2(CH3)", "note": "The precursor's carbon has no sink in the model's main runs, so any that stays shuts the face, and limits the growth by assumption. A lack of deposition by the precursor alone, or a window's upper end, is therefore no sign that it's stable. In the other limit, if its carbon can also become graphite with no barrier, which may be too easy, the precursor alone still stops up to 650 °C in rev-vdW-DF2. Other residues, or fragments that don't reach bare C, can still shut the face, so that is no sign of stability either.", "rev-vdW-DF2": 0.0, "r²SCAN+rVV10": 0.0, "optB88-vdW": 0.0, "RPBE": 0.0}, {"member": "Zr(N(CH3)2)3Cp", "note": "The precursor's carbon has no sink in the model's main runs, so any that stays shuts the face, and limits the growth by assumption. A lack of deposition by the precursor alone, or a window's upper end, is therefore no sign that it's stable. In the other limit, if its carbon can also become graphite with no barrier, which may be too easy, the precursor alone first goes on depositing at 500 °C in rev-vdW-DF2. Only bare C atoms and chains become graphite, so any other fragments can jam the face, and delay that by over 100 K. In rev-vdW-DF2 the equations couldn't be integrated at some temperatures up to 400 °C, which count as giving no growth.", "rev-vdW-DF2": 0.0, "r²SCAN+rVV10": 0.0, "optB88-vdW": 0.0, "RPBE": 0.0}, {"member": "Zr(N(CH3)2)4", "note": "Any metal from the precursor by itself grows at this compound face's rates, though it would soon cover the face, so such growth may be false. The precursor's carbon has no sink in the model's main runs, so any that stays shuts the face, and limits the growth by assumption. A lack of deposition by the precursor alone, or a window's upper end, is therefore no sign that it's stable. In the other limit, if its carbon can also become graphite with no barrier, which may be too easy, the precursor alone first goes on depositing at 225 °C in rev-vdW-DF2. Only bare C atoms and chains become graphite, so any other fragments can jam the face, and delay that by over 100 K. No calculated solid limits how fast AlH3 can leave, so that volatility is assumed. In rev-vdW-DF2 the equations couldn't be integrated at some temperatures up to 400 °C, which count as giving no growth. At 200 to 325 °C in rev-vdW-DF2; 250 to 300 °C in r²SCAN+rVV10; 200 to 250 and 300 °C in optB88-vdW the cycles don't settle, but swing, and their mean is given. Such swings need the model's uniform layer, and may not be real. In rev-vdW-DF2 at 275 to 350 °C a dose converts or removes nearly all of the main solid in the one layer within reach, so with a deeper reach it might go on. Near or below the simulated amounts of N*, DFT's layers rebuild the face or react, so their saturation is unsure, and a real face may go on reacting.", "rev-vdW-DF2": 0.0, "r²SCAN+rVV10": 0.0, "optB88-vdW": 0.0, "RPBE": 0.0}, {"member": "ZrBr4", "note": "No calculated solid limits how fast AlH2Br, AlHBr2 and AlH3 can leave, so that volatility is assumed. In rev-vdW-DF2 at 300 to 400 °C a dose converts or removes nearly all of the main solid in the one layer within reach, so with a deeper reach it might go on.", "rev-vdW-DF2": 0.0, "r²SCAN+rVV10": 0.0, "optB88-vdW": 0.0, "RPBE": 0.0}, {"member": "ZrCl4", "note": "No calculated solid limits how fast AlH2Cl, AlH3 and AlHCl2 can leave, so that volatility is assumed. In rev-vdW-DF2 at 325 to 400 °C a dose converts or removes nearly all of the main solid in the one layer within reach, so with a deeper reach it might go on.", "rev-vdW-DF2": 0.0, "r²SCAN+rVV10": 0.0, "optB88-vdW": 0.0, "RPBE": 0.0}, {"member": "ZrCp2Cl2", "note": "The precursor's carbon has no sink in the model's main runs, so any that stays shuts the face, and limits the growth by assumption. A lack of deposition by the precursor alone, or a window's upper end, is therefore no sign that it's stable. In the other limit, if its carbon can also become graphite with no barrier, which may be too easy, the precursor alone first goes on depositing at 375 °C in rev-vdW-DF2. Only bare C atoms and chains become graphite, so any other fragments can jam the face, and delay that by over 100 K.", "rev-vdW-DF2": 0.0, "r²SCAN+rVV10": 0.0, "optB88-vdW": 0.0, "RPBE": 0.0}, {"member": "ZrCpCl3", "note": "The precursor's carbon has no sink in the model's main runs, so any that stays shuts the face, and limits the growth by assumption. A lack of deposition by the precursor alone, or a window's upper end, is therefore no sign that it's stable. In the other limit, if its carbon can also become graphite with no barrier, which may be too easy, the precursor alone first goes on depositing at 450 °C in rev-vdW-DF2. Only bare C atoms and chains become graphite, so any other fragments can jam the face, and delay that by over 100 K.", "rev-vdW-DF2": 0.0, "r²SCAN+rVV10": 0.0, "optB88-vdW": 0.0, "RPBE": 0.0}, {"member": "ZrF4", "note": "No calculated solid limits how fast AlH3 and AlH2F can leave, so that volatility is assumed. AlF or AlF3 or ZrF3 leaves as fast as its vapour pressure in the model allows at 275 to 425 °C in rev-vdW-DF2; 425 to 600 °C in r²SCAN+rVV10; 275 to 375 and 450 to 475 °C in optB88-vdW. That rate is an upper bound, and the pressure can be several powers of ten off, so any etching, onset or end of growth there is unsure. In rev-vdW-DF2 ZrF4's dose is over 10,000 times its vapour pressure at 50 to 225 °C, so it would probably just condense there. The model doesn't let it, so any growth there may be false. In rev-vdW-DF2 at 375 to 400 °C a dose converts or removes nearly all of the main solid in the one layer within reach, so with a deeper reach it might go on.", "rev-vdW-DF2": 0.0, "r²SCAN+rVV10": 0.0, "optB88-vdW": 0.0, "RPBE": 0.0}, {"member": "ZrI4", "note": "No calculated solid limits how fast AlHI2 and AlH2I can leave, so that volatility is assumed. In rev-vdW-DF2 at 250 to 400 °C a dose converts or removes nearly all of the main solid in the one layer within reach, so with a deeper reach it might go on.", "rev-vdW-DF2": 0.0, "r²SCAN+rVV10": 0.0, "optB88-vdW": 0.0, "RPBE": 0.0}], "agreement": {"margin": 25.0, "all methods but RPBE": {"on_each_member's_sign": {"agree": 0, "disagree": 0, "too_close_to_tell": 10}, "on_each_pair's_order": {"agree": 0, "disagree": 0, "too_close_to_tell": 45}}, "all methods": {"on_each_member's_sign": {"agree": 0, "disagree": 0, "too_close_to_tell": 10}, "on_each_pair's_order": {"agree": 0, "disagree": 0, "too_close_to_tell": 45}}, "r²SCAN+rVV10 against rev-vdW-DF2": {"on_each_member's_sign": {"agree": 0, "disagree": 0, "too_close_to_tell": 10}, "on_each_pair's_order": {"agree": 0, "disagree": 0, "too_close_to_tell": 45}, "mean_difference": 0.0, "mean_absolute_difference_as_percent_of_the_mean_size": null, "mean_absolute_difference_in_changes_between_members_as_percent_of_their_mean_size": null}, "optB88-vdW against rev-vdW-DF2": {"on_each_member's_sign": {"agree": 0, "disagree": 0, "too_close_to_tell": 10}, "on_each_pair's_order": {"agree": 0, "disagree": 0, "too_close_to_tell": 45}, "mean_difference": 0.0, "mean_absolute_difference_as_percent_of_the_mean_size": null, "mean_absolute_difference_in_changes_between_members_as_percent_of_their_mean_size": null}, "RPBE against rev-vdW-DF2": {"on_each_member's_sign": {"agree": 0, "disagree": 0, "too_close_to_tell": 10}, "on_each_pair's_order": {"agree": 0, "disagree": 0, "too_close_to_tell": 45}, "mean_difference": 0.0, "mean_absolute_difference_as_percent_of_the_mean_size": null, "mean_absolute_difference_in_changes_between_members_as_percent_of_their_mean_size": null}}}]}